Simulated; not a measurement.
{"series": "Ordered monolayers: R–SH → RS* + ½ H₂; bare Cu(110); 3.19 molecules per nm²", "what_changes": "the tail", "about": "These values are gathered from the members' own records, and the series may have further members that aren't given here. A pair of members is compared in the methods that have both. The methods disagree on it if two put it in opposite orders, each by more than any stated margin, and it's otherwise too close to tell if one is within that margin. Signs are counted likewise. A percentage is null where the mean size is within the margin. Agreement between methods doesn't show that they're right.", "quantities": [{"quantity": "the energy of the equation, per molecule, in eV", "methods_and_checks": ["Plane-wave PAW DFT in VASP 6.6.1, at 0 K with no vibrations. rev-vdW-DF2 relaxed the structures, and r²SCAN+rVV10, optB88-vdW and BEEF-vdW are single points on those. This slab is thin: in single points with six more planes, two layers bound about 0.05 eV (2 to 5%) more weakly, and their changes of work function were up to 0.1 eV more negative, which is a third of the smaller. These calculations missed our marks against measured monolayers, as their changes of work function are off by 69 to 87%, mostly too negative, and their energies are unchecked. A second, harder search of 55 random layers found a packing over 0.1 eV lower for 3 of them, by up to 0.3 eV (16%). It moved their changes of work function, which depend strongly on the packing, by about 0.14 eV (12%) on average, and by up to 1.6 eV."], "members": [{"member": "R = phenyl", "note": "A ring has leant over, and binds the metal through its own carbons, so its values are unlike an upright layer's, which in BEEF-vdW is often the lower.", "rev-vdW-DF2": -1.92, "r²SCAN+rVV10": -2.3, "optB88-vdW": -2.0, "BEEF-vdW": -1.26}, {"member": "R = 1H,1H,2H,2H-perfluorodecyl", "rev-vdW-DF2": -2.13, "r²SCAN+rVV10": -2.59, "optB88-vdW": -2.61, "BEEF-vdW": -1.97}], "agreement": {"margin": 0.1, "all methods": {"on_each_member's_sign": {"agree": 2, "disagree": 0}, "on_each_pair's_order": {"agree": 1, "disagree": 0}}, "r²SCAN+rVV10 against rev-vdW-DF2": {"on_each_member's_sign": {"agree": 2, "disagree": 0}, "on_each_pair's_order": {"agree": 1, "disagree": 0}, "mean_difference": -0.42, "mean_absolute_difference_as_percent_of_the_mean_size": 20.7, "mean_absolute_difference_in_changes_between_members_as_percent_of_their_mean_size": 38.1}, "optB88-vdW against rev-vdW-DF2": {"on_each_member's_sign": {"agree": 2, "disagree": 0}, "on_each_pair's_order": {"agree": 1, "disagree": 0}, "mean_difference": -0.28, "mean_absolute_difference_as_percent_of_the_mean_size": 13.8, "mean_absolute_difference_in_changes_between_members_as_percent_of_their_mean_size": 190.5}, "BEEF-vdW against rev-vdW-DF2": {"on_each_member's_sign": {"agree": 2, "disagree": 0}, "on_each_pair's_order": {"agree": 1, "disagree": 0}, "mean_difference": 0.41, "mean_absolute_difference_as_percent_of_the_mean_size": 20.2, "mean_absolute_difference_in_changes_between_members_as_percent_of_their_mean_size": 238.1}}}, {"quantity": "the change of work function, in eV", "methods_and_checks": ["Plane-wave PAW DFT in VASP 6.6.1, at 0 K with no vibrations. rev-vdW-DF2 relaxed the structures, and r²SCAN+rVV10, optB88-vdW and BEEF-vdW are single points on those. This slab is thin: in single points with six more planes, two layers bound about 0.05 eV (2 to 5%) more weakly, and their changes of work function were up to 0.1 eV more negative, which is a third of the smaller. These calculations missed our marks against measured monolayers, as their changes of work function are off by 69 to 87%, mostly too negative, and their energies are unchecked. A second, harder search of 55 random layers found a packing over 0.1 eV lower for 3 of them, by up to 0.3 eV (16%). It moved their changes of work function, which depend strongly on the packing, by about 0.14 eV (12%) on average, and by up to 1.6 eV."], "members": [{"member": "R = phenyl", "note": "A ring has leant over, and binds the metal through its own carbons, so its values are unlike an upright layer's, which in BEEF-vdW is often the lower.", "rev-vdW-DF2": -0.57, "r²SCAN+rVV10": -0.53, "optB88-vdW": -0.57, "BEEF-vdW": -0.42}, {"member": "R = 1H,1H,2H,2H-perfluorodecyl", "rev-vdW-DF2": 0.68, "r²SCAN+rVV10": 0.73, "optB88-vdW": 0.73, "BEEF-vdW": 0.83}], "agreement": {"margin": 0.3, "all methods": {"on_each_member's_sign": {"agree": 2, "disagree": 0}, "on_each_pair's_order": {"agree": 1, "disagree": 0}}, "r²SCAN+rVV10 against rev-vdW-DF2": {"on_each_member's_sign": {"agree": 2, "disagree": 0}, "on_each_pair's_order": {"agree": 1, "disagree": 0}, "mean_difference": 0.045, "mean_absolute_difference_as_percent_of_the_mean_size": 7.2, "mean_absolute_difference_in_changes_between_members_as_percent_of_their_mean_size": 0.8}, "optB88-vdW against rev-vdW-DF2": {"on_each_member's_sign": {"agree": 2, "disagree": 0}, "on_each_pair's_order": {"agree": 1, "disagree": 0}, "mean_difference": 0.025, "mean_absolute_difference_as_percent_of_the_mean_size": 4.0, "mean_absolute_difference_in_changes_between_members_as_percent_of_their_mean_size": 4.0}, "BEEF-vdW against rev-vdW-DF2": {"on_each_member's_sign": {"agree": 2, "disagree": 0}, "on_each_pair's_order": {"agree": 1, "disagree": 0}, "mean_difference": 0.15, "mean_absolute_difference_as_percent_of_the_mean_size": 24.0, "mean_absolute_difference_in_changes_between_members_as_percent_of_their_mean_size": 0.0}}}]}